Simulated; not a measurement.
{"film": "amorphous In–Ga–Zn oxide (In:Ga:Zn = 2:1:1)", "defect": "one added F", "series": "Added F atoms in amorphous In–Ga–Zn oxide (In:Ga:Zn = 2:1:1), from site to site", "method": "Plane-wave PAW DFT in our DFT code, at the one k-point (¼, ¼, ¼) and at the film's own fixed lattice. r²SCAN found the structures, with the middle of a smooth cutoff at 330 eV in the searches and then at 540 eV. HSE06, DD-PBE0 and HISS are single points at those structures, at 510 eV. DD-PBE0 has 1/ε∞ = 0.267 of exact exchange, by the film's calculated ε∞, and HISS is a double range-separated hybrid. An even number of electrons was relaxed without spin, and then tested for a lower magnetic state in r²SCAN, but not in the hybrids. \"HSE06, relaxed\" is no single point, but has each structure converged again in HSE06. At each charge DFT relaxed starting structures about the site. Where a first round of those gave a form of the wanted sort, with an even number of electrons, a learned potential proposed more. The lowest form of that sort was taken, which needn't be the lowest in the cell. Where hops were searched, it then settled, step by step, into any lower minimum that it reaches with its charge kept, either over less than 0.2 eV or, if that minimum is no hop away, by a way no higher than its lowest hop. The film wasn't annealed about it. Only the ion F⁻ was searched, between the film's atoms or in the place of an O that it pushes out. The first starts lay within about 3.5 Å of the chosen O, and were followed wherever they relaxed to. A hop moves the defect by over 1.5 Å, or changes which anions are bonded to each other. It keeps its charge all the way, and in r²SCAN has a barrier back of at least 0.15 eV. Ways on which the charge leaves for a band weren't aimed at, and don't count. A move of under 2.5 Å counts only if the ion both loses a metal and gains one. Changing places with an O was hardly searched. A hop may only cross the void that it's in, and leaving that can take several times as much, so the lowest doesn't show how mobile it is. A hop's barrier is r²SCAN's highest saddle over the start, with no zero-point energy or correction for images. Where it has several, those within 0.1 eV of that one were tested too, and some lower ones, as where its prefactor is large. Its rate adds the waiting time over any of them that lengthens the wait by a quarter or more in some method. An untested one may still be the slowest. A rate is along that one way, and counts no time in any minimum but the start. A hop's end may fall further. A single hop may be undone, so these aren't the activation energies of diffusion. Climbing-image nudged elastic bands (NEBs) ran towards the likeliest neighbouring minima. A saddle was sought at each hump, and any that converged was relaxed down both sides, until saddles, or NEBs with no hump, joined the two ends, or a few rounds had run. The lowest hops found are given, with each sort of end in turn. Rates are from harmonic transition-state theory with quantum modes and no thermal expansion, times Skodje and Truhlar's tunnelling factor for a parabolic barrier. A prefactor is one saddle's rate divided by exp(−barrier/kT), so it includes the zero-point energy, which the barrier leaves out. Every method's rate has r²SCAN's prefactor, in which any other mode within 15 cm⁻¹ of zero counts as 15. The modes are the whole cell's, at the lower cutoff. Structures and charges are r²SCAN's. A way that was still unjoined after a few rounds of NEBs was dropped, unless those put it under every joined hop, in which case more were run. In, Ga and Zn count as bonded to O, F or N within 2.65, 2.35 and 2.5 Å, and to Cl within 0.35 more. Two anions are bonded within 2.1 Å, or 2.3 with Cl. A metal's count of O leaves out an added O₂. Its bond to O is broken or made if it passes that length by 0.15 Å on both sides.", "film's_making": "The film is modelled by 8 cubic, periodic and stoichiometric cells of 171 atoms, with no surface and no hydrogen of their own. A learned potential cooled each from a melt, at 10 K/ps from 1,900 to 700 K, at no pressure. r²SCAN relaxed the cells to zero pressure, though a cube keeps a shear stress of about 1 GPa, and aged them: it put a vacancy (neutral, and +2) or a proton at each O, or a hydride beside each metal atom, relaxed, undid that and relaxed again, and kept any form that was over 0.04 eV lower with no O–O or metal–metal bond. A wider search can still find lower ones. A sputtered or ALD film isn't made so, and its structure may differ.", "known_errors": "At 14 sites of seven such defects in two compositions, r²SCAN's search was repeated with about twice the starts and paths. Two, of F and Cl in an O's place, found lower starts and hadn't ended. Of the others' 14 lowest barriers, eight stayed within 0.05 eV, and six fell, by 3 to 23%, so a lower hop is often missed. Converged again in cells four times as large, in r²SCAN at the lower cutoff, 13 barriers moved by 0.06 eV (root mean square; 4% of their mean), and one of them by about 20%. Another, which moves 26 atoms, didn't converge there. At the same structures, 94 r²SCAN barriers, none of them O₂'s, differed in VASP by 0.05 eV (root mean square; 4% of their mean), and the oxide ion's by 9%. Against the RPA at the same structures, 131 barriers of F, Cl, N₂ and the oxide ion differed by 8% in r²SCAN, 4% in HSE06, 5% in DD-PBE0 and 14% in HISS (root mean squares, over their mean of 1.3 eV). These defects' prefactors weren't tested, and nor was the harmonic approximation.", "lab_check": "We know of no measured barrier or rate that is surely this defect's, so these values are unchecked.", "cell": {"atoms": "In36 Ga18 Zn18 O99", "side_Å": 13.07, "film's_density_g/cm³": 6.1}, "site": "cell 1, site 74, an O that was chosen at random, apart from its cell's others", "charges": [{"charge": "−1", "start": {"it_is": "a fluoride ion", "its_anions": [{"atom": "F", "its_metals_(and_how_many_O_each_has)": "Ga at 1.99 Å (4 O), In at 2.19 Å (5 O)", "Bader_charge_e": -0.8}]}, "search": "21 relaxations at neighbouring places, 30 NEBs and 34 saddles, some of which may be the same", "hops": [{"hop": "F moves to another place", "its_move_Å": 3.29, "its_metals": {"kept": "none", "lost": "InGa", "gained": "In2Ga"}, "saddles_on_the_way": 1, "film's_change": {"furthest_move": "F by 3.29 Å", "move_over_0.5_Å": "1 F and 3 O", "bonds_broken": "1 In–O, 1 Ga–O and 1 Zn–O", "bonds_made": "1 In–O, 2 Ga–O and 2 Zn–O"}, "saddle": {"its_unstable_mode_moves_most": "F", "its_anions": [{"atom": "F", "its_metals_(and_how_many_O_each_has)": "Ga at 2.00 Å (4 O), In at 2.38 Å (5 O), In at 2.44 Å (5 O)", "Bader_charge_e": -0.82}], "atoms_within_3.5_Å_of_the_moving_F_xyz": "F 0.00 0.00 0.00; Ga -1.15 0.20 -1.62; In -0.05 2.34 0.46; O -0.04 1.75 -1.65; O -1.38 -1.69 -1.07; In 0.24 -2.42 0.18; O -0.24 1.26 2.25; O 1.56 -1.42 1.53; Ga 1.02 0.06 2.63; In 2.30 1.61 -1.60; O 2.01 2.50 0.38; O 2.00 -2.36 -1.09; O -1.20 -2.51 1.77; O -2.01 2.81 0.13", "imaginary_wavenumber_cm⁻¹": 48}, "end": {"it_is": "a fluoride ion", "its_anions": [{"atom": "F", "its_metals_(and_how_many_O_each_has)": "Ga at 2.25 Å (4 O), In at 2.32 Å (6 O), In at 2.43 Å (5 O)", "Bader_charge_e": -0.83}]}, "end_over_the_start_eV": {"r²SCAN": 0.78, "HSE06": 0.85, "DD-PBE0": 0.86, "HISS": 0.95, "HSE06, relaxed": 0.84}, "barrier_eV": {"r²SCAN": 1.17, "HSE06": 1.25, "DD-PBE0": 1.27, "HISS": 1.44, "HSE06, relaxed": 1.25}, "barrier's_range_across_methods": {"eV": 0.27, "percent_of_their_mean": 21}, "zero-point_change_eV": -0.04, "rates": {"100 °C": {"prefactor_THz": 5.5, "log10_of_the_rate_per_second": {"r²SCAN": -3.1, "HSE06": -4.1, "DD-PBE0": -4.4, "HISS": -6.7, "HSE06, relaxed": -4.1}, "range_in_decades": 3.7}, "250 °C": {"prefactor_THz": 4.7, "log10_of_the_rate_per_second": {"r²SCAN": 1.4, "HSE06": 0.7, "DD-PBE0": 0.5, "HISS": -1.2, "HSE06, relaxed": 0.6}, "range_in_decades": 2.6}, "400 °C": {"prefactor_THz": 4.4, "log10_of_the_rate_per_second": {"r²SCAN": 3.9, "HSE06": 3.3, "DD-PBE0": 3.1, "HISS": 1.9, "HSE06, relaxed": 3.3}, "range_in_decades": 2.0}}}, {"hop": "F moves to another place", "its_move_Å": 3.53, "its_metals": {"kept": "none", "lost": "InGa", "gained": "InGaZn"}, "saddles_on_the_way": 1, "film's_change": {"furthest_move": "F by 3.53 Å", "move_over_0.5_Å": "1 F and 4 O", "bonds_broken": "2 In–O and 3 Zn–O", "bonds_made": "1 In–O, 1 Ga–O and 3 Zn–O"}, "saddle": {"its_unstable_mode_moves_most": "F", "its_anions": [{"atom": "F", "its_metals_(and_how_many_O_each_has)": "Zn at 1.86 Å (3 O), Ga at 1.91 Å (4 O)", "Bader_charge_e": -0.79}], "atoms_within_3.5_Å_of_the_moving_F_xyz": "F 0.00 0.00 0.00; Zn -1.75 -0.14 0.64; Ga 1.79 -0.31 -0.59; O 1.22 1.29 -1.59; O -1.45 -2.11 0.22; O 1.67 -1.98 0.37; O 1.00 2.20 1.31; O -1.49 0.66 2.35; In 0.10 -2.50 1.64; In 0.18 0.23 -3.01; O 1.72 -1.18 -2.30; O 3.25 0.40 0.21; Ga -0.33 2.05 2.59", "imaginary_wavenumber_cm⁻¹": 98}, "end": {"it_is": "a fluoride ion", "its_anions": [{"atom": "F", "its_metals_(and_how_many_O_each_has)": "Zn at 1.86 Å (3 O), Ga at 2.10 Å (5 O), In at 2.45 Å (5 O)", "Bader_charge_e": -0.79}]}, "end_over_the_start_eV": {"r²SCAN": 0.67, "HSE06": 0.62, "DD-PBE0": 0.61, "HISS": 0.57, "HSE06, relaxed": 0.62}, "barrier_eV": {"r²SCAN": 1.3, "HSE06": 1.24, "DD-PBE0": 1.24, "HISS": 1.26, "HSE06, relaxed": 1.24}, "barrier's_range_across_methods": {"eV": 0.06, "percent_of_their_mean": 5}, "zero-point_change_eV": 0.04, "rates": {"100 °C": {"prefactor_THz": 0.52, "log10_of_the_rate_per_second": {"r²SCAN": -5.8, "HSE06": -5.1, "DD-PBE0": -5.1, "HISS": -5.3, "HSE06, relaxed": -5.0}, "range_in_decades": 0.9}, "250 °C": {"prefactor_THz": 0.65, "log10_of_the_rate_per_second": {"r²SCAN": -0.7, "HSE06": -0.2, "DD-PBE0": -0.2, "HISS": -0.3, "HSE06, relaxed": -0.1}, "range_in_decades": 0.6}, "400 °C": {"prefactor_THz": 0.71, "log10_of_the_rate_per_second": {"r²SCAN": 2.1, "HSE06": 2.5, "DD-PBE0": 2.5, "HISS": 2.4, "HSE06, relaxed": 2.6}, "range_in_decades": 0.5}}}], "barriers_of_the_other_hops_that_were_found,_in_r²SCAN_at_the_lower_cutoff_eV": [1.38, 1.63, 2.04, 2.13, 2.36], "notes": ["r²SCAN's search also met a minimum 0.24 eV under the start, with the defect 4.7 Å away and 3 of the atoms moved by over 0.5 Å."]}], "note_on_the_runs": "A run of rough relaxations has up to four, with the time of all and the steps of the longest.", "run_times": ["rough r²SCAN relaxations of a search, in our DFT code, 6 runs (172 atoms): 155 to 1,345 s each on 4 vCPUs (AMD EPYC, Intel Xeon).", "rough r²SCAN bands, with their saddles and descents, in our DFT code, 30 runs (172 atoms): 433 to 5,977 s each on 4 vCPUs (AMD EPYC, AMD EPYC 9755, Intel Xeon).", "r²SCAN saddle search and single point, in our DFT code, 2 runs (172 atoms): 342 s each on 8 vCPUs (AMD EPYC 9755).", "single points in HSE06, DD-PBE0, HISS, with the search for lower states, in our DFT code, 4 runs (172 atoms): 40 to 44 s each on one H100.", "HSE06 saddle search and single point, in our DFT code, 2 runs (172 atoms): 32 to 34 s each on one H100.", "r²SCAN relaxation and single point, in our DFT code, 2 runs (172 atoms): 250 to 278 s each on 8 vCPUs (AMD EPYC 9755).", "HSE06 relaxation and single point, in our DFT code, 2 runs (172 atoms): 23 to 24 s each on one H100.", "the whole cell's rough r²SCAN force constants, by finite differences, in our DFT code, 3 runs (172 atoms): 212 to 241 s each on one H100."]}